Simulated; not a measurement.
{"material": "P2₁/c La₂Si₂O₇(011) on P4/nmm SnO(001)", "family": "junctions of semiconductors and insulators", "design": {"substrate": "SnO", "film": "La2Si2O7", "fit": 1}, "method": "One abrupt interface between two stoichiometric slabs in vacuum, at 0 K, with the film strained to the substrate. Indices are on the axes of each space group's standard setting. Each crystal was relaxed beforehand in r²SCAN+rVV10 in VASP. The learned potential PET-MAD ranked its faces and endings, and with D3 chose the arrangement, and but for magnetic metals and some other magnets set the film's thinning and inner displacements and each slab's far face, which DFT holds as they are. r²SCAN+rVV10 in our DFT code (PAW, 480 eV, dipole correction) relaxed up to 6 Å on each side of the interface, and the same atoms of each slab alone, for up to three pairs of endings. The values are those of the pair with the highest work of separation less the cost of its two cuts, which is the potential's less what the bare slabs gain in DFT. Band edges are those of the unstrained bulk crystals in HSE06, plus any spin–orbit shift from r²SCAN in VASP, lined up by the atoms' potentials in each slab's middle, and followed to the interface along any field there.", "check_against_measurements": {"summary": "The valence offsets were compared with published measurements on 103 pairs, whatever face was measured, and the conduction offsets on 40, many of them derived from measured gaps. They were 0.91 and 0.93 eV off (root mean square). Half of the valence offsets were within 0.38 eV, but 19 missed by over 1 eV, and the worst by 3.9 eV. Sorted afterwards, those with a face that is said to be made neutral by a partly filled plane, or with a warning of a field, did no better than predicting no change, and those with a gap of over 6 eV were about 1.2 eV off. The work and the dipole are unchecked. About a fifth of the library was added after this comparison: most of its magnets, ordered alloys and semimetals, every crystal of over 24 atoms, and those with Pr, Nd or a noble gas.", "properties": {"valence offset": {"bar": "missed, with a mean error in a change of 0.92 eV, against a bar of 0.35 and 1.76 for predicting no change", "least_change_taken_as_resolved": "0.95 eV"}, "conduction offset": {"bar": "missed, with a mean error in a change of 0.70 eV, against a bar of 0.35 and 1.42 for predicting no change", "least_change_taken_as_resolved": "0.95 eV"}}}, "warnings": ["Only those faces of La₂Si₂O₇ that have small cells were tried, so it may have one of lower energy.", "Nothing tests how far the two crystals would react in time, or whether this interface could be grown. Other faces, endings or oxygen contents can give very different values."], "caution": "Some of these results are doubtful; see the notes after them.", "substrate": {"formula": "SnO", "space_group": "P4/nmm", "lattice_lengths_A": [3.797, 3.797, 4.771], "face": "(001)", "cells_in_the_ending": 1, "outer_planes_before_relaxing": "Sn, O₂ at 1.2 Å, Sn at 2.3 Å", "on_the_relaxed_bare_face": "each element's outermost atom lies at a depth of 0.0 Å for Sn and 1.2 Å for O", "hse06_gap_eV": 0.24, "r2scan_rvv10_gap_without_spin_orbit_coupling_eV": -0.01, "spin_orbit_coupling_included": true, "bare_ionisation_energy_eV": 4.37, "bare_electron_affinity_eV": 4.13}, "film": {"formula": "La2Si2O7", "space_group": "P2_1/c", "lattice_lengths_A": [5.424, 8.746, 14.177], "face": "(011)", "cells_in_the_ending": 1, "outer_planes_before_relaxing": "La, La at 0.4 Å, O₂ at 0.9 Å, O₃ at 1.4 Å (the cut goes through a plane of La₂O, and leaves it partly filled, with La)", "on_the_relaxed_bare_face": "each element's outermost atom lies at a depth of 0.0 Å for La, 0.2 Å for O and 1.3 Å for Si", "note": "The lattice lengths are the unstrained crystal's, and the bare levels the strained film's.", "hse06_gap_eV": 6.95, "r2scan_rvv10_gap_without_spin_orbit_coupling_eV": 5.57, "spin_orbit_coupling_included": true, "bare_ionisation_energy_eV": 5.29, "bare_electron_affinity_eV": -1.65}, "fit": "1 cell of La₂Si₂O₇(011) on 6 of SnO(001), with [100] along [110], in 86.5 Å² and 252 atoms; the film is strained by +2.1% and −1.0% in the plane and −0.6% along its normal", "values": {"valence_offset_eV": -1.59, "conduction_offset_eV": 5.11, "work_of_separation_J_per_m2": 0.31, "shortest_distance_across_A": 3.41, "interface_dipole_eV": -0.67, "alignment": "straddling (type I), with the lower conduction edge in SnO and the higher valence edge in SnO"}, "standard_errors": {}, "definitions": {"valence_offset_eV": "The film's valence edge less the substrate's.", "conduction_offset_eV": "The film's conduction edge less the substrate's.", "work_of_separation_J_per_m2": "The energy to part the interface into two relaxed slabs, with the film still strained.", "shortest_distance_across_A": "The shortest distance between an atom of the substrate and one of the film.", "interface_dipole_eV": "How far joining raises the film's levels against the substrate's, from where a common vacuum level puts them."}, "search": ["the learned potential PET-MAD, with D3's dispersion, relaxed 32 placings, and has a work of separation of 0.44 J/m² for this one", "SnO ends, before relaxing and in one cell of its face, in Sn, O₂ at 1.2 Å, Sn at 2.3 Å", "La₂Si₂O₇ ends, before relaxing and in one cell of its face, in La, La at 0.4 Å, O₂ at 0.9 Å, O₃ at 1.4 Å (the cut goes through a plane of La₂O, and leaves it partly filled, with La)"], "other_endings": [], "bonding": "shortest distance across 3.41 Å (O–Sn, the film's atom first); contacts within 1.17 times their covalent radii and 0.7 Å of both atoms' shortest: La–Sn 4.6 per nm² at 3.50–3.99 Å", "structure": {"cell_A": [[3.797, 3.797, 0.0], [-11.392, 11.392, 0.0], [0.0, 0.0, 60.48]], "symbols": "Sn O O Sn Sn O O Sn Sn O O Sn Sn O O Sn Sn O O Sn Sn O O Sn Sn O O Sn Sn O O Sn Sn O O Sn Sn O O Sn Sn O O Sn Sn O O Sn Sn O O Sn Sn O O Sn Sn O O Sn Sn O O Sn Sn O O Sn Sn O O Sn Sn O O Sn Sn O O Sn Sn O O Sn Sn O O Sn Sn O O Sn Sn O O Sn Sn O O Sn Sn O O Sn Sn O O Sn Sn O O Sn Sn O O Sn Sn O O Sn La La O O O O O La O Si O O Si O Si Si O O O La O O O O La O O O Si Si O Si O O Si O La O O O O O La La La La O O O O O La O Si O O Si O Si Si O O O La O O O O La O O O Si Si O Si O O Si O La O O O O O La La La La O O O O O La O Si O O Si O Si Si O O O La O O O O La O O O Si Si O Si O O Si O La O O O O O La La", "substrate_atoms": 120, "positions_from_the_learned_potential_A": [[-7.6, 9.5, 7.42], [-3.8, 11.4, 8.58], [-5.7, 9.5, 8.58], [-5.7, 7.6, 9.74], [-7.59, 9.49, 12.33], [-7.59, 7.59, 13.48], [-5.7, 9.49, 13.48], [-5.7, 7.59, 14.63], [-7.59, 9.49, 17.1], [-7.59, 7.59, 18.25], [-5.7, 9.49, 18.25], [-5.7, 7.59, 19.4], [-7.59, 9.49, 21.87], [-7.59, 7.59, 23.02], [-5.7, 9.49, 23.02], [-5.7, 7.59, 24.17], [-7.59, 9.56, 26.8], [-7.54, 7.62, 27.83], [-5.65, 9.51, 27.91], [-5.66, 7.6, 29.01], [-7.6, 13.29, 7.42], [-7.6, 11.4, 8.58], [-5.7, 13.29, 8.58], [-5.7, 11.4, 9.74], [-7.59, 13.29, 12.33], [-7.59, 11.39, 13.48], [-5.7, 13.29, 13.48], [-5.7, 11.39, 14.63], [-7.59, 13.29, 17.1], [-7.59, 11.39, 18.25], [-5.7, 13.29, 18.25], [-5.7, 11.39, 19.4], [-7.59, 13.29, 21.87], [-7.59, 11.39, 23.02], [-5.7, 13.29, 23.02], [-5.7, 11.39, 24.17], [-7.62, 13.29, 26.92], [-7.56, 11.39, 28.12], [-9.46, 9.51, 28.01], [-5.61, 11.38, 29.09], [-3.8, 5.7, 7.42], [-0.01, 7.6, 8.58], [-1.9, 5.7, 8.58], [-1.9, 3.8, 9.74], [-3.8, 5.7, 12.33], [-3.8, 3.8, 13.48], [-1.9, 5.7, 13.48], [-1.9, 3.8, 14.63], [-3.8, 5.7, 17.1], [-3.8, 3.8, 18.25], [-1.9, 5.7, 18.25], [-1.9, 3.8, 19.4], [-3.8, 5.7, 21.87], [-3.8, 3.8, 23.02], [-1.9, 5.7, 23.02], [-1.9, 3.8, 24.17], [-3.77, 5.7, 26.73], [0.0, 7.58, 27.83], [-1.9, 5.69, 27.94], [-1.96, 3.79, 29.06], [-3.8, 9.5, 7.42], [-3.8, 7.6, 8.58], [-1.9, 9.5, 8.58], [-1.9, 7.6, 9.74], [-3.8, 9.49, 12.33], [-3.8, 7.59, 13.48], [-5.7, 5.7, 13.48], [-1.9, 7.59, 14.63], [-3.8, 9.49, 17.1], [-3.8, 7.59, 18.25], [-5.7, 5.7, 18.25], [-1.9, 7.59, 19.4], [-3.8, 9.49, 21.87], [-3.8, 7.59, 23.02], [-5.7, 5.7, 23.02], [-1.9, 7.59, 24.17], [-3.76, 9.5, 26.72], [-3.77, 7.61, 27.95], [-5.66, 5.71, 27.9], [-1.86, 7.6, 29.07], [-0.0, 1.9, 7.42], [3.79, 3.8, 8.58], [1.89, 1.9, 8.58], [-9.5, 11.4, 9.74], [-0.0, 1.9, 12.33], [0.0, 0.0, 13.48], [1.9, 1.9, 13.48], [-9.49, 11.39, 14.63], [-0.0, 1.9, 17.1], [0.0, 0.0, 18.25], [1.9, 1.9, 18.25], [-9.49, 11.39, 19.4], [-0.0, 1.9, 21.87], [0.0, 0.0, 23.02], [1.9, 1.9, 23.02], [-9.49, 11.39, 24.17], [0.0, 1.84, 26.9], [-7.62, 15.15, 28.1], [-9.51, 13.25, 28.1], [-9.5, 11.36, 29.22], [-0.0, 5.7, 7.42], [-0.01, 3.8, 8.58], [1.89, 5.7, 8.58], [1.89, 3.8, 9.74], [0.0, 5.7, 12.33], [-0.0, 3.8, 13.48], [-1.9, 1.9, 13.48], [1.9, 3.8, 14.63], [0.0, 5.7, 17.1], [-0.0, 3.8, 18.25], [-1.9, 1.9, 18.25], [1.9, 3.8, 19.4], [0.0, 5.7, 21.87], [-0.0, 3.8, 23.02], [-1.9, 1.9, 23.02], [1.9, 3.8, 24.17], [0.01, 5.63, 26.78], [-0.05, 3.76, 28.03], [1.86, 5.65, 28.0], [1.85, 3.79, 29.26], [0.51, 4.14, 53.06], [-3.81, 8.62, 52.77], [0.59, 1.88, 52.83], [2.7, 3.63, 52.46], [-6.15, 6.68, 52.58], [-5.47, 9.84, 52.25], [0.94, 6.22, 52.43], [-8.29, 12.62, 51.86], [-3.69, 6.55, 51.63], [-0.11, 0.9, 51.72], [-1.17, 4.27, 51.54], [-1.68, 8.24, 51.6], [-5.21, 6.03, 51.43], [-5.99, 12.26, 51.2], [-2.07, 2.97, 51.12], [-6.12, 10.65, 51.02], [-10.27, 11.57, 50.99], [-7.73, 10.46, 50.89], [-1.01, 1.78, 50.68], [-1.68, 6.33, 50.23], [-5.66, 6.42, 49.89], [-3.07, 3.28, 49.91], [-8.12, 13.3, 49.78], [-5.38, 10.09, 49.67], [-9.42, 10.06, 49.27], [1.23, 3.12, 48.69], [-3.37, 5.99, 48.52], [-0.84, 4.85, 48.48], [-4.99, 5.86, 48.52], [-8.9, 13.53, 48.39], [-1.53, 8.08, 48.26], [-5.71, 10.34, 48.11], [-5.58, 11.93, 47.74], [-9.4, 12.15, 47.72], [0.31, 4.03, 47.73], [-7.24, 9.95, 47.69], [-2.89, 3.64, 47.56], [-7.78, 14.17, 47.41], [-5.42, 6.72, 47.22], [-4.63, 9.62, 47.15], [1.21, 5.06, 46.84], [-0.51, 3.13, 46.62], [-3.21, 7.7, 46.44], [-7.21, 7.88, 46.29], [-7.48, 12.02, 45.99], [-0.09, 0.8, 45.84], [-2.79, 5.37, 45.67], [-0.71, 7.23, 45.44], [-10.07, 10.27, 45.13], [-9.28, 13.17, 45.06], [-3.12, 9.52, 44.88], [-0.41, 4.86, 44.73], [-7.45, 9.94, 44.6], [-3.61, 4.47, 44.55], [-5.29, 7.75, 44.56], [-5.31, 11.75, 44.54], [-8.98, 9.55, 44.18], [2.05, 4.22, 44.04], [-5.81, 6.37, 43.87], [1.7, 2.65, 43.77], [-2.44, 3.74, 43.72], [0.09, 2.5, 43.67], [-4.55, 5.38, 43.58], [-5.23, 9.74, 43.09], [-9.28, 9.83, 42.61], [-2.86, 10.44, 42.53], [-0.16, 5.33, 42.51], [-8.93, 13.53, 42.43], [-1.59, 2.24, 41.96], [-2.27, 6.61, 41.46], [-6.91, 9.48, 41.38], [-4.38, 8.25, 41.32], [-8.52, 9.32, 41.27], [-1.01, 5.61, 41.17], [-5.07, 11.55, 41.0], [2.16, 2.42, 40.86], [2.3, 4.02, 40.5], [-1.53, 4.23, 40.49], [-3.21, 7.51, 40.5], [0.63, 2.04, 40.45], [-6.41, 7.11, 40.32], [0.09, 6.26, 40.17], [-8.93, 10.2, 39.98], [-8.14, 13.09, 39.92], [-2.31, 8.53, 39.6], [-4.03, 6.6, 39.38], [-6.73, 11.17, 39.2], [-10.73, 11.36, 39.05], [0.4, 4.1, 38.75], [-3.61, 4.28, 38.61], [-6.31, 8.84, 38.43], [-4.23, 10.71, 38.2], [-2.2, 2.35, 37.89], [-1.4, 5.25, 37.82], [-6.64, 13.0, 37.64], [-3.93, 8.33, 37.49], [0.43, 2.03, 37.36], [-7.13, 7.94, 37.33], [-8.84, 11.24, 37.34], [2.58, 3.83, 37.4], [-1.1, 1.62, 36.96], [-1.48, 7.68, 36.8], [-9.31, 9.85, 36.65], [-1.83, 6.11, 36.53], [-5.97, 7.11, 36.59], [-3.45, 5.99, 36.54], [-8.04, 8.87, 36.38], [-8.77, 13.33, 35.76], [-1.46, 1.78, 35.4], [-6.3, 13.88, 35.27], [-3.73, 8.69, 35.21], [-1.16, 5.53, 35.17], [-5.14, 5.65, 34.8], [-5.74, 10.19, 34.4], [0.9, 1.51, 34.2], [-7.93, 11.74, 34.2], [-0.7, 1.29, 34.02], [-4.69, 9.01, 33.96], [3.0, 3.48, 33.81], [-1.61, 5.93, 33.62], [-1.33, 7.52, 33.49], [-5.57, 7.71, 33.52], [-6.69, 11.09, 33.41], [-3.14, 5.44, 33.45], [-9.87, 10.78, 33.15], [-3.81, 9.56, 32.72], [-1.33, 2.11, 32.8], [-0.7, 5.27, 32.47], [-5.74, 12.2, 32.69], [-7.39, 10.15, 32.28], [-3.01, 3.37, 32.28], [-7.33, 7.86, 32.04]], "relaxed_positions_A": [[-7.6, 9.5, 7.42], [-3.8, 11.4, 8.58], [-5.7, 9.5, 8.58], [-5.7, 7.6, 9.74], [-7.59, 9.49, 12.33], [-7.59, 7.59, 13.48], [-5.7, 9.49, 13.48], [-5.7, 7.59, 14.63], [-7.59, 9.49, 17.1], [-7.59, 7.59, 18.25], [-5.7, 9.49, 18.25], [-5.7, 7.59, 19.4], [-7.59, 9.49, 21.87], [-7.59, 7.59, 23.02], [-5.7, 9.49, 23.02], [-5.7, 7.59, 24.17], [-7.6, 9.57, 26.76], [-7.54, 7.63, 27.75], [-5.66, 9.53, 27.86], [-5.68, 7.61, 28.94], [-7.6, 13.29, 7.42], [-7.6, 11.4, 8.58], [-5.7, 13.29, 8.58], [-5.7, 11.4, 9.74], [-7.59, 13.29, 12.33], [-7.59, 11.39, 13.48], [-5.7, 13.29, 13.48], [-5.7, 11.39, 14.63], [-7.59, 13.29, 17.1], [-7.59, 11.39, 18.25], [-5.7, 13.29, 18.25], [-5.7, 11.39, 19.4], [-7.59, 13.29, 21.87], [-7.59, 11.39, 23.02], [-5.7, 13.29, 23.02], [-5.7, 11.39, 24.17], [-7.61, 13.27, 26.82], [-7.57, 11.41, 28.08], [-9.47, 9.52, 27.94], [-5.63, 11.39, 29.09], [-3.8, 5.7, 7.42], [-0.01, 7.6, 8.58], [-1.9, 5.7, 8.58], [-1.9, 3.8, 9.74], [-3.8, 5.7, 12.33], [-3.8, 3.8, 13.48], [-1.9, 5.7, 13.48], [-1.9, 3.8, 14.63], [-3.8, 5.7, 17.1], [-3.8, 3.8, 18.25], [-1.9, 5.7, 18.25], [-1.9, 3.8, 19.4], [-3.8, 5.7, 21.87], [-3.8, 3.8, 23.02], [-1.9, 5.7, 23.02], [-1.9, 3.8, 24.17], [-3.79, 5.71, 26.67], [-0.01, 7.59, 27.74], [-1.9, 5.69, 27.83], [-1.93, 3.79, 28.93], [-3.8, 9.5, 7.42], [-3.8, 7.6, 8.58], [-1.9, 9.5, 8.58], [-1.9, 7.6, 9.74], [-3.8, 9.49, 12.33], [-3.8, 7.59, 13.48], [-5.7, 5.7, 13.48], [-1.9, 7.59, 14.63], [-3.8, 9.49, 17.1], [-3.8, 7.59, 18.25], [-5.7, 5.7, 18.25], [-1.9, 7.59, 19.4], [-3.8, 9.49, 21.87], [-3.8, 7.59, 23.02], [-5.7, 5.7, 23.02], [-1.9, 7.59, 24.17], [-3.79, 9.52, 26.67], [-3.79, 7.6, 27.88], [-5.68, 5.71, 27.84], [-1.87, 7.6, 29.0], [-0.0, 1.9, 7.42], [3.79, 3.8, 8.58], [1.89, 1.9, 8.58], [-9.5, 11.4, 9.74], [0.0, 1.9, 12.33], [0.0, 0.0, 13.48], [1.9, 1.9, 13.48], [-9.49, 11.39, 14.63], [0.0, 1.9, 17.1], [0.0, 0.0, 18.25], [1.9, 1.9, 18.25], [-9.49, 11.39, 19.4], [0.0, 1.9, 21.87], [0.0, 0.0, 23.02], [1.9, 1.9, 23.02], [-9.49, 11.39, 24.17], [0.0, 1.84, 26.75], [-7.64, 15.16, 27.91], [-9.53, 13.25, 27.94], [-9.52, 11.38, 29.14], [-0.0, 5.7, 7.42], [-0.01, 3.8, 8.58], [1.89, 5.7, 8.58], [1.89, 3.8, 9.74], [0.0, 5.7, 12.33], [0.0, 3.8, 13.48], [-1.9, 1.9, 13.48], [1.9, 3.8, 14.63], [0.0, 5.7, 17.1], [0.0, 3.8, 18.25], [-1.9, 1.9, 18.25], [1.9, 3.8, 19.4], [0.0, 5.7, 21.87], [0.0, 3.8, 23.02], [-1.9, 1.9, 23.02], [1.9, 3.8, 24.17], [0.0, 5.66, 26.67], [-0.04, 3.77, 27.89], [1.86, 5.67, 27.85], [1.85, 3.79, 29.1], [0.53, 4.14, 52.95], [-3.79, 8.63, 52.67], [0.6, 1.88, 52.72], [2.71, 3.64, 52.36], [-6.14, 6.68, 52.47], [-5.46, 9.84, 52.14], [0.95, 6.23, 52.33], [-8.27, 12.63, 51.76], [-3.68, 6.55, 51.52], [-0.1, 0.9, 51.62], [-1.16, 4.28, 51.43], [-1.67, 8.25, 51.49], [-5.2, 6.04, 51.33], [-5.98, 12.27, 51.09], [-2.06, 2.97, 51.02], [-6.11, 10.66, 50.91], [-10.26, 11.57, 50.88], [-7.72, 10.47, 50.78], [-1.0, 1.79, 50.57], [-1.67, 6.33, 50.12], [-5.65, 6.43, 49.78], [-3.06, 3.29, 49.8], [-8.1, 13.31, 49.67], [-5.37, 10.1, 49.56], [-9.41, 10.07, 49.17], [1.24, 3.13, 48.59], [-3.36, 5.99, 48.42], [-0.83, 4.86, 48.37], [-4.98, 5.87, 48.41], [-8.89, 13.54, 48.29], [-1.51, 8.08, 48.15], [-5.7, 10.34, 48.0], [-5.56, 11.94, 47.64], [-9.39, 12.15, 47.62], [0.32, 4.03, 47.63], [-7.23, 9.95, 47.58], [-2.88, 3.64, 47.45], [-7.77, 14.17, 47.3], [-5.4, 6.73, 47.12], [-4.61, 9.62, 47.05], [1.22, 5.06, 46.73], [-0.49, 3.13, 46.52], [-3.2, 7.7, 46.33], [-7.2, 7.88, 46.19], [-7.47, 12.02, 45.89], [-0.08, 0.81, 45.74], [-2.78, 5.37, 45.56], [-0.7, 7.24, 45.34], [-10.06, 10.27, 45.02], [-9.27, 13.17, 44.96], [-3.11, 9.52, 44.77], [-0.4, 4.86, 44.63], [-7.44, 9.95, 44.49], [-3.6, 4.47, 44.44], [-5.28, 7.75, 44.45], [-5.3, 11.76, 44.44], [-8.97, 9.56, 44.08], [2.06, 4.22, 43.94], [-5.8, 6.37, 43.77], [1.72, 2.66, 43.67], [-2.42, 3.74, 43.61], [0.1, 2.5, 43.57], [-4.54, 5.38, 43.48], [-5.21, 9.74, 42.98], [-9.27, 9.84, 42.51], [-2.85, 10.45, 42.43], [-0.15, 5.34, 42.41], [-8.92, 13.53, 42.33], [-1.58, 2.25, 41.85], [-2.25, 6.61, 41.36], [-6.9, 9.49, 41.27], [-4.37, 8.25, 41.21], [-8.51, 9.33, 41.16], [-1.0, 5.62, 41.07], [-5.05, 11.56, 40.89], [2.17, 2.43, 40.76], [2.31, 4.03, 40.4], [-1.52, 4.24, 40.38], [-3.19, 7.51, 40.39], [0.64, 2.04, 40.34], [-6.39, 7.12, 40.21], [0.11, 6.26, 40.06], [-8.92, 10.2, 39.88], [-8.13, 13.1, 39.81], [-2.3, 8.54, 39.49], [-4.01, 6.61, 39.28], [-6.72, 11.18, 39.1], [-10.72, 11.36, 38.95], [0.41, 4.11, 38.65], [-3.6, 4.28, 38.5], [-6.3, 8.85, 38.32], [-4.22, 10.72, 38.1], [-2.19, 2.36, 37.78], [-1.39, 5.26, 37.72], [-6.62, 13.0, 37.54], [-3.92, 8.34, 37.39], [0.44, 2.03, 37.25], [-7.11, 7.94, 37.22], [-8.81, 11.23, 37.2], [2.59, 3.84, 37.23], [-1.09, 1.64, 36.84], [-1.47, 7.69, 36.67], [-9.3, 9.83, 36.54], [-1.8, 6.11, 36.42], [-5.93, 7.14, 36.47], [-3.42, 6.02, 36.39], [-8.03, 8.84, 36.24], [-8.76, 13.29, 35.7], [-1.46, 1.89, 35.28], [-6.3, 13.84, 35.16], [-3.82, 8.95, 35.08], [-1.11, 5.53, 35.06], [-5.12, 5.61, 34.73], [-6.09, 9.85, 33.81], [0.91, 1.51, 34.09], [-7.95, 11.76, 33.93], [-0.7, 1.32, 33.93], [-4.65, 8.99, 33.71], [2.97, 3.51, 33.77], [-1.62, 5.9, 33.53], [-1.41, 7.49, 33.36], [-5.24, 7.54, 33.28], [-6.8, 11.12, 33.02], [-3.12, 5.34, 33.38], [-9.97, 10.79, 33.06], [-3.82, 9.69, 32.52], [-1.29, 2.09, 32.65], [-0.7, 5.25, 32.36], [-5.68, 12.2, 32.57], [-7.56, 10.41, 31.74], [-3.01, 3.32, 32.23], [-7.19, 8.06, 32.14]], "largest_force_eV_per_A": 0.063}, "notes_on_the_results": {"warnings": ["r²SCAN all but closes SnO's gap, so its edges are less sure.", "Alone, the slab of La₂Si₂O₇ has states deep in its gap, as a face that isn't fully reconstructed does. Its bare levels, the dipole and the work may therefore be far from a real surface's, and so may the line-up where the crystals hardly bond."]}, "run_times": ["structure search with the learned potential PET-MAD and D3 (252 atoms): 1,037 s on 16 vCPUs (AMD EPYC).", "r²SCAN+rVV10 potentials and edges of a bulk crystal in our DFT code, 2 runs (4 to 44 atoms): 7 to 11 s each on 16 vCPUs (AMD EPYC, Intel Xeon).", "HSE06 band edges of a bulk crystal in our DFT code (4 atoms): 8 s on 16 vCPUs (AMD EPYC).", "HSE06 band edges of a bulk crystal in our DFT code (44 atoms): 19 s on 60 vCPUs (AMD EPYC).", "r²SCAN+rVV10 relaxation of a slab in our DFT code, 3 runs (120 to 252 atoms): 234 to 3,499 s each on 16 vCPUs (AMD EPYC).", "r²SCAN+rVV10 single point of a slab in our DFT code, 3 runs (120 to 252 atoms): 98 to 464 s each on 16 vCPUs (AMD EPYC)."]}